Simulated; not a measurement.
{"material": "P4₂/nmc HfO₂(001) on P6₃mc CdSe(10-10)", "family": "junctions of semiconductors and insulators", "design": {"substrate": "CdSe", "film": "HfO2 P4_2/nmc", "fit": 1}, "method": "One abrupt interface between two stoichiometric slabs in vacuum, at 0 K, with the film strained to the substrate. Indices are on the axes of each space group's standard setting. Each crystal was relaxed beforehand in r²SCAN+rVV10 in VASP. The learned potential PET-MAD ranked its faces and endings, and with D3 chose the arrangement, and but for magnetic metals and some other magnets set the film's thinning and inner displacements and each slab's far face, which DFT holds as they are. r²SCAN+rVV10 in our DFT code (PAW, 480 eV, dipole correction) relaxed up to 6 Å on each side of the interface, and the same atoms of each slab alone, for up to three pairs of endings. The values are those of the pair with the highest work of separation less the cost of its two cuts, which is the potential's less what the bare slabs gain in DFT. Band edges are those of the unstrained bulk crystals in HSE06, plus any spin–orbit shift from r²SCAN in VASP, lined up by the atoms' potentials in each slab's middle, and followed to the interface along any field there.", "check_against_measurements": {"summary": "The valence offsets were compared with published measurements on 103 pairs, whatever face was measured, and the conduction offsets on 40, many of them derived from measured gaps. They were 0.91 and 0.93 eV off (root mean square). Half of the valence offsets were within 0.38 eV, but 19 missed by over 1 eV, and the worst by 3.9 eV. Sorted afterwards, those with a face that is said to be made neutral by a partly filled plane, or with a warning of a field, did no better than predicting no change, and those with a gap of over 6 eV were about 1.2 eV off. The work and the dipole are unchecked. About a fifth of the library was added after this comparison: most of its magnets, ordered alloys and semimetals, every crystal of over 24 atoms, and those with Pr, Nd or a noble gas.", "properties": {"valence offset": {"bar": "missed, with a mean error in a change of 0.92 eV, against a bar of 0.35 and 1.76 for predicting no change", "least_change_taken_as_resolved": "0.95 eV"}, "conduction offset": {"bar": "missed, with a mean error in a change of 0.70 eV, against a bar of 0.35 and 1.42 for predicting no change", "least_change_taken_as_resolved": "0.95 eV"}}}, "warnings": ["Nothing tests how far the two crystals would react in time, or whether this interface could be grown. Other faces, endings or oxygen contents can give very different values."], "caution": "Some of these results are doubtful; see the notes after them.", "substrate": {"formula": "CdSe", "space_group": "P6_3mc", "lattice_lengths_A": [4.328, 4.328, 7.049], "face": "(10-10)", "cells_in_the_ending": 1, "outer_planes_before_relaxing": "CdSe, CdSe at 1.2 Å", "on_the_relaxed_bare_face": "each element's outermost atom lies at a depth of 0.0 Å for Se and 0.8 Å for Cd", "hse06_gap_eV": 1.46, "r2scan_rvv10_gap_without_spin_orbit_coupling_eV": 1.08, "spin_orbit_coupling_included": true, "bare_ionisation_energy_eV": 6.23, "bare_electron_affinity_eV": 4.77}, "film": {"formula": "HfO2", "space_group": "P4_2/nmc", "lattice_lengths_A": [3.564, 3.564, 5.152], "face": "(001)", "cells_in_the_ending": 1, "outer_planes_before_relaxing": "O, Hf at 1.0 Å, O at 2.1 Å, O at 2.6 Å", "on_the_relaxed_bare_face": "each element's outermost atom lies at a depth of 0.0 Å for O and 0.9 Å for Hf", "note": "The lattice lengths are the unstrained crystal's, and the bare levels the strained film's.", "hse06_gap_eV": 6.3, "r2scan_rvv10_gap_without_spin_orbit_coupling_eV": 5.16, "spin_orbit_coupling_included": true, "bare_ionisation_energy_eV": 8.82, "bare_electron_affinity_eV": 2.52}, "fit": "7 cells of HfO₂(001) on 3 of CdSe(10-10), with [120] along [1-21-3], in 91.5 Å² and 219 atoms; the film is strained by +3.9% and −1.0% in the plane and −0.3% along its normal", "values": {"valence_offset_eV": -2.51, "conduction_offset_eV": 2.34, "work_of_separation_J_per_m2": 0.5, "shortest_distance_across_A": 2.29, "interface_dipole_eV": 0.08, "alignment": "straddling (type I), with the lower conduction edge in CdSe and the higher valence edge in CdSe"}, "standard_errors": {}, "definitions": {"valence_offset_eV": "The film's valence edge less the substrate's.", "conduction_offset_eV": "The film's conduction edge less the substrate's.", "work_of_separation_J_per_m2": "The energy to part the interface into two relaxed slabs, with the film still strained.", "shortest_distance_across_A": "The shortest distance between an atom of the substrate and one of the film.", "interface_dipole_eV": "How far joining raises the film's levels against the substrate's, from where a common vacuum level puts them."}, "search": ["the learned potential PET-MAD, with D3's dispersion, relaxed 32 placings, and has a work of separation of 0.49 J/m² for this one", "CdSe ends, before relaxing and in one cell of its face, in CdSe, CdSe at 1.2 Å", "HfO₂ ends, before relaxing and in one cell of its face, in O, Hf at 1.0 Å, O at 2.1 Å, O at 2.6 Å"], "other_endings": [], "bonding": "shortest distance across 2.29 Å (O–Cd, the film's atom first); contacts within 1.17 times their covalent radii and 0.7 Å of both atoms' shortest: O–Cd 3.3 per nm² at 2.29–2.40 Å, Hf–Se 4.4 per nm² at 3.01–3.40 Å", "structure": {"cell_A": [[4.328, 7.049, 0.0], [-8.657, 7.049, 0.0], [0.0, 0.0, 53.76]], "symbols": "Cd Se Cd Se Cd Se Cd Se Cd Se Cd Se Cd Se Cd Se Cd Se Cd Se Cd Se Cd Se Cd Se Cd Se Cd Se Cd Se Cd Se Cd Se Cd Se Cd Se Cd Se Cd Se Cd Se Cd Se Cd Se Cd Se Cd Se Cd Se Cd Se Cd Se Cd Se Cd Se Cd Se Cd Se Cd Se Cd Se O Hf O O Hf O O Hf O O Hf O O Hf O O Hf O O Hf O O Hf O O Hf O O Hf O O Hf O O Hf O O Hf O O Hf O O Hf O O Hf O O Hf O O Hf O O Hf O O Hf O O Hf O O Hf O O Hf O O Hf O O Hf O O Hf O O Hf O O Hf O O Hf O O Hf O O Hf O O Hf O O Hf O O Hf O O Hf O O Hf O O Hf O O Hf O O Hf O O Hf O O Hf O O Hf O O Hf O O Hf O O Hf O O Hf O O Hf O O Hf O O Hf O", "substrate_atoms": 72, "positions_from_the_learned_potential_A": [[-6.49, 6.54, 7.9], [-2.16, 11.2, 7.06], [-4.33, 10.57, 8.41], [-4.33, 7.85, 8.53], [-4.33, 7.0, 11.05], [-4.33, 4.35, 10.96], [-2.16, 10.57, 12.24], [-2.16, 7.92, 12.24], [-6.49, 7.05, 14.74], [-2.16, 11.44, 14.74], [-4.33, 10.57, 15.99], [-4.33, 7.92, 15.99], [-4.33, 7.05, 18.49], [-4.33, 4.39, 18.49], [-2.16, 10.57, 19.74], [-2.16, 7.92, 19.74], [-6.49, 7.05, 22.23], [-2.16, 11.44, 22.23], [-4.32, 10.51, 23.47], [-4.34, 7.86, 23.54], [-4.48, 7.13, 26.12], [-4.12, 4.39, 26.02], [-1.99, 10.36, 26.92], [-2.25, 7.82, 27.33], [2.17, 6.54, 7.9], [2.16, 4.15, 7.06], [0.0, 3.52, 8.41], [0.0, 0.8, 8.53], [-4.33, 14.05, 11.05], [-4.33, 11.4, 10.96], [-6.49, 10.57, 12.24], [-6.49, 7.92, 12.24], [2.16, 7.05, 14.74], [2.16, 4.39, 14.74], [0.0, 3.52, 15.99], [0.0, 0.87, 15.99], [-4.33, 14.1, 18.49], [-4.33, 11.44, 18.49], [-6.49, 10.57, 19.74], [-6.49, 7.92, 19.74], [2.16, 7.05, 22.23], [2.16, 4.39, 22.23], [0.0, 3.57, 23.46], [-0.01, 0.93, 23.36], [-8.49, 7.14, 25.82], [-4.08, 11.53, 25.89], [2.25, 3.83, 26.87], [-6.63, 8.28, 27.18], [-2.16, 6.54, 7.9], [-2.16, 4.15, 7.06], [0.0, 10.57, 8.41], [0.0, 7.85, 8.53], [0.0, 7.0, 11.05], [-0.0, 4.35, 10.96], [-2.16, 3.52, 12.24], [2.16, 7.92, 12.24], [-2.16, 7.05, 14.74], [-2.16, 4.39, 14.74], [0.0, 10.57, 15.99], [0.0, 7.92, 15.99], [-0.0, 7.05, 18.49], [-0.0, 4.39, 18.49], [-2.16, 3.52, 19.74], [2.16, 7.92, 19.74], [-2.16, 7.05, 22.23], [-2.16, 4.39, 22.23], [-4.33, 3.55, 23.53], [-0.01, 7.93, 23.52], [-0.14, 7.03, 26.03], [-0.12, 4.38, 25.94], [-2.04, 2.9, 26.95], [2.26, 7.35, 27.17], [-0.29, 5.1, 46.7], [1.3, 6.12, 45.85], [1.96, 4.43, 44.97], [-0.8, 4.71, 44.0], [-0.18, 3.0, 43.06], [1.39, 4.01, 42.14], [-1.1, 4.51, 41.49], [0.43, 5.55, 40.52], [1.36, 4.04, 39.48], [-1.11, 4.55, 38.97], [-0.19, 3.03, 37.92], [1.36, 4.04, 36.93], [-1.12, 4.54, 36.39], [0.43, 5.55, 35.39], [1.69, 4.26, 34.4], [-0.56, 4.94, 33.56], [0.68, 3.64, 32.6], [2.21, 4.59, 31.67], [-0.2, 5.17, 30.9], [1.35, 6.11, 29.97], [2.22, 4.48, 29.06], [-2.15, 8.12, 46.7], [-0.55, 9.14, 45.85], [0.11, 7.45, 44.97], [-2.65, 7.73, 44.0], [-2.03, 6.03, 43.06], [-0.46, 7.04, 42.14], [-2.95, 7.53, 41.49], [-1.43, 8.57, 40.52], [-0.49, 7.06, 39.48], [-2.97, 7.57, 38.97], [-2.04, 6.06, 37.92], [-0.5, 7.06, 36.93], [-2.97, 7.56, 36.39], [-1.43, 8.57, 35.39], [-0.17, 7.27, 34.41], [-2.45, 7.94, 33.59], [-1.18, 6.66, 32.62], [0.3, 7.7, 31.77], [-2.18, 8.11, 31.0], [-0.62, 9.1, 30.15], [0.23, 7.59, 29.21], [-3.38, 3.08, 46.7], [-1.79, 4.1, 45.85], [-1.13, 2.42, 44.97], [0.44, 9.74, 44.0], [1.06, 8.04, 43.06], [-1.7, 2.0, 42.14], [0.14, 9.55, 41.49], [-2.66, 3.54, 40.52], [-1.73, 2.03, 39.48], [0.12, 9.58, 38.97], [1.05, 8.07, 37.92], [-1.73, 2.03, 36.93], [0.12, 9.58, 36.39], [-2.66, 3.54, 35.39], [-1.41, 2.23, 34.41], [0.67, 9.97, 33.58], [1.92, 8.68, 32.6], [-0.94, 2.71, 31.74], [-3.38, 3.08, 30.95], [-1.77, 4.07, 30.19], [-0.9, 2.66, 29.05], [-4.0, 11.14, 46.7], [-2.41, 12.16, 45.85], [-1.75, 10.47, 44.97], [-4.51, 10.75, 44.0], [-3.89, 9.05, 43.06], [-2.32, 10.06, 42.14], [-4.81, 10.56, 41.49], [-3.28, 11.59, 40.52], [-2.35, 10.08, 39.48], [-4.82, 10.59, 38.97], [-3.9, 9.08, 37.92], [-2.35, 10.08, 36.93], [-4.83, 10.59, 36.39], [-3.28, 11.59, 35.39], [-2.03, 10.29, 34.4], [-4.3, 10.97, 33.61], [-3.07, 9.65, 32.63], [-1.52, 10.63, 31.74], [-3.97, 11.09, 31.0], [-2.44, 12.13, 30.18], [-1.52, 10.66, 29.13], [-5.24, 6.1, 46.7], [-3.64, 7.12, 45.85], [-2.98, 5.44, 44.97], [-5.74, 5.72, 44.0], [-0.8, 11.06, 43.06], [-3.55, 5.02, 42.14], [-6.04, 5.52, 41.49], [-4.52, 6.56, 40.52], [-3.59, 5.05, 39.48], [-6.06, 5.55, 38.97], [-0.81, 11.09, 37.92], [-3.59, 5.05, 36.93], [-6.06, 5.55, 36.39], [-4.52, 6.56, 35.39], [-3.24, 5.26, 34.4], [-5.5, 5.92, 33.54], [-4.25, 4.62, 32.61], [-2.71, 5.59, 31.69], [-5.16, 6.16, 30.87], [-3.53, 7.0, 29.94], [-2.76, 5.37, 29.07], [2.8, 7.11, 46.7], [0.07, 1.08, 45.85], [-3.6, 13.49, 44.97], [2.3, 6.72, 44.0], [2.91, 5.02, 43.06], [-4.17, 13.08, 42.14], [1.99, 6.53, 41.49], [3.52, 7.57, 40.52], [-4.2, 13.11, 39.48], [1.98, 6.56, 38.97], [2.9, 5.05, 37.92], [-4.21, 13.1, 36.93], [1.98, 6.56, 36.39], [3.52, 7.57, 35.39], [-3.86, 13.33, 34.4], [2.54, 6.95, 33.53], [-4.89, 12.65, 32.61], [-7.68, 6.53, 31.7], [2.84, 7.19, 30.85], [0.07, 0.98, 29.82], [-3.52, 13.37, 29.1], [-7.09, 9.13, 46.7], [-5.5, 10.14, 45.85], [-4.84, 8.46, 44.97], [-7.6, 8.74, 44.0], [-6.98, 7.03, 43.06], [-5.41, 8.04, 42.14], [0.76, 1.49, 41.49], [-6.37, 9.58, 40.52], [-5.44, 8.07, 39.48], [0.74, 1.53, 38.97], [-6.99, 7.06, 37.92], [-5.44, 8.07, 36.93], [0.74, 1.52, 36.39], [-6.37, 9.58, 35.39], [-5.15, 8.25, 34.42], [-7.4, 8.97, 33.54], [-6.17, 7.63, 32.62], [-4.75, 8.77, 31.82], [-7.15, 9.02, 30.84], [-5.5, 10.02, 30.16], [-4.47, 8.64, 29.23]], "relaxed_positions_A": [[-6.49, 6.54, 7.9], [-2.16, 11.2, 7.06], [-4.33, 10.57, 8.41], [-4.33, 7.85, 8.53], [-4.33, 7.0, 11.05], [-4.33, 4.35, 10.96], [-2.16, 10.57, 12.24], [-2.16, 7.92, 12.24], [-6.49, 7.05, 14.74], [-2.16, 11.44, 14.74], [-4.33, 10.57, 15.99], [-4.33, 7.92, 15.99], [-4.33, 7.05, 18.49], [-4.33, 4.39, 18.49], [-2.16, 10.57, 19.74], [-2.16, 7.92, 19.74], [-6.49, 7.05, 22.23], [-2.16, 11.44, 22.23], [-4.32, 10.49, 23.43], [-4.35, 7.85, 23.56], [-4.48, 7.15, 26.14], [-4.12, 4.37, 26.04], [-2.0, 10.35, 26.9], [-2.25, 7.82, 27.35], [2.17, 6.54, 7.9], [2.16, 4.15, 7.06], [0.0, 3.52, 8.41], [0.0, 0.8, 8.53], [-4.33, 14.05, 11.05], [-4.33, 11.4, 10.96], [-6.49, 10.57, 12.24], [-6.49, 7.92, 12.24], [2.16, 7.05, 14.74], [2.16, 4.39, 14.74], [0.0, 3.52, 15.99], [0.0, 0.87, 15.99], [-4.33, 14.1, 18.49], [-4.33, 11.44, 18.49], [-6.49, 10.57, 19.74], [-6.49, 7.92, 19.74], [2.16, 7.05, 22.23], [2.16, 4.39, 22.23], [0.0, 3.55, 23.43], [-0.0, 0.92, 23.37], [-8.48, 7.1, 25.83], [-4.1, 11.5, 25.87], [2.22, 3.84, 26.85], [-6.66, 8.3, 27.22], [-2.16, 6.54, 7.9], [-2.16, 4.15, 7.06], [0.0, 10.57, 8.41], [0.0, 7.85, 8.53], [0.0, 7.0, 11.05], [-0.0, 4.35, 10.96], [-2.16, 3.52, 12.24], [2.16, 7.92, 12.24], [-2.16, 7.05, 14.74], [-2.16, 4.39, 14.74], [0.0, 10.57, 15.99], [0.0, 7.92, 15.99], [0.0, 7.05, 18.49], [0.0, 4.39, 18.49], [-2.16, 3.52, 19.74], [2.16, 7.92, 19.74], [-2.16, 7.05, 22.23], [-2.16, 4.39, 22.23], [-4.33, 3.55, 23.52], [-0.0, 7.93, 23.53], [-0.13, 7.03, 26.03], [-0.14, 4.39, 25.91], [-2.03, 2.89, 26.95], [2.28, 7.33, 27.21], [-0.29, 5.1, 46.68], [1.3, 6.12, 45.84], [1.96, 4.43, 44.95], [-0.8, 4.71, 43.99], [-0.18, 3.01, 43.04], [1.39, 4.02, 42.12], [-1.1, 4.52, 41.47], [0.43, 5.55, 40.5], [1.36, 4.05, 39.46], [-1.12, 4.55, 38.95], [-0.19, 3.04, 37.91], [1.36, 4.04, 36.91], [-1.12, 4.55, 36.37], [0.43, 5.55, 35.37], [1.7, 4.26, 34.38], [-0.56, 4.95, 33.57], [0.67, 3.65, 32.59], [2.2, 4.6, 31.67], [-0.2, 5.18, 30.92], [1.37, 6.11, 29.97], [2.2, 4.47, 29.06], [-2.15, 8.12, 46.68], [-0.55, 9.14, 45.84], [0.11, 7.46, 44.95], [-2.65, 7.73, 43.99], [-2.04, 6.03, 43.04], [-0.46, 7.04, 42.12], [-2.95, 7.54, 41.47], [-1.43, 8.58, 40.5], [-0.5, 7.07, 39.46], [-2.97, 7.57, 38.95], [-2.05, 6.06, 37.91], [-0.5, 7.06, 36.91], [-2.97, 7.57, 36.37], [-1.43, 8.58, 35.37], [-0.17, 7.28, 34.4], [-2.46, 7.94, 33.6], [-1.18, 6.67, 32.62], [0.29, 7.72, 31.78], [-2.19, 8.11, 31.02], [-0.62, 9.09, 30.15], [0.22, 7.58, 29.24], [-3.39, 3.09, 46.68], [-1.79, 4.1, 45.84], [-1.13, 2.42, 44.95], [0.44, 9.75, 43.99], [1.06, 8.04, 43.04], [-1.7, 2.0, 42.12], [0.14, 9.55, 41.47], [-2.66, 3.54, 40.5], [-1.73, 2.03, 39.46], [0.12, 9.58, 38.95], [1.05, 8.07, 37.91], [-1.73, 2.03, 36.91], [0.12, 9.58, 36.37], [-2.66, 3.54, 35.37], [-1.41, 2.23, 34.4], [0.66, 9.97, 33.58], [1.91, 8.68, 32.6], [-0.96, 2.73, 31.76], [-3.39, 3.09, 30.95], [-1.77, 4.08, 30.19], [-0.92, 2.66, 29.06], [-4.0, 11.14, 46.68], [-2.41, 12.16, 45.84], [-1.75, 10.48, 44.95], [-4.51, 10.75, 43.99], [-3.89, 9.05, 43.04], [-2.32, 10.06, 42.12], [-4.81, 10.56, 41.47], [-3.28, 11.6, 40.5], [-2.35, 10.09, 39.46], [-4.83, 10.59, 38.95], [-3.9, 9.08, 37.91], [-2.35, 10.08, 36.91], [-4.83, 10.59, 36.37], [-3.28, 11.6, 35.37], [-2.04, 10.29, 34.39], [-4.3, 10.98, 33.61], [-3.08, 9.65, 32.63], [-1.53, 10.64, 31.75], [-3.98, 11.09, 31.0], [-2.43, 12.12, 30.18], [-1.53, 10.65, 29.13], [-5.24, 6.11, 46.68], [-3.64, 7.12, 45.84], [-2.99, 5.44, 44.95], [-5.74, 5.72, 43.99], [-0.8, 11.06, 43.04], [-3.55, 5.02, 42.12], [-6.05, 5.52, 41.47], [-4.52, 6.56, 40.5], [-3.59, 5.05, 39.46], [-6.06, 5.56, 38.95], [-0.81, 11.09, 37.91], [-3.59, 5.05, 36.91], [-6.06, 5.55, 36.37], [-4.52, 6.56, 35.37], [-3.25, 5.26, 34.38], [-5.5, 5.93, 33.55], [-4.26, 4.62, 32.6], [-2.72, 5.59, 31.7], [-5.16, 6.15, 30.88], [-3.53, 7.0, 29.95], [-2.77, 5.36, 29.09], [2.8, 7.11, 46.68], [0.07, 1.08, 45.84], [-3.6, 13.5, 44.95], [2.29, 6.73, 43.99], [2.91, 5.02, 43.04], [-4.17, 13.08, 42.12], [1.99, 6.53, 41.47], [3.52, 7.57, 40.5], [-4.21, 13.11, 39.46], [1.98, 6.56, 38.95], [2.9, 5.05, 37.91], [-4.21, 13.11, 36.91], [1.97, 6.56, 36.37], [3.52, 7.57, 35.37], [-3.86, 13.33, 34.38], [2.54, 6.95, 33.53], [-4.89, 12.65, 32.6], [-7.67, 6.51, 31.71], [2.85, 7.19, 30.85], [0.07, 0.98, 29.78], [-3.52, 13.35, 29.11], [-7.1, 9.13, 46.68], [-5.5, 10.15, 45.84], [-4.84, 8.46, 44.95], [-7.6, 8.74, 43.99], [-6.98, 7.03, 43.04], [-5.41, 8.05, 42.12], [0.76, 1.5, 41.47], [-6.37, 9.58, 40.5], [-5.44, 8.07, 39.46], [0.74, 1.53, 38.95], [-6.99, 7.06, 37.91], [-5.44, 8.07, 36.91], [0.74, 1.53, 36.37], [-6.37, 9.58, 35.37], [-5.16, 8.26, 34.41], [-7.4, 8.98, 33.55], [-6.19, 7.63, 32.62], [-4.76, 8.77, 31.83], [-7.17, 9.02, 30.84], [-5.51, 10.02, 30.15], [-4.48, 8.63, 29.25]], "largest_force_eV_per_A": 0.06}, "notes_on_the_results": {"warnings": ["The slab of HfO₂ carries a field, by which its levels are put 0.13 eV higher at the interface than in its middle. The values are less sure for that.", "In the joined cell, through much of the slab of HfO₂, some distances between neighbours have changed by about 0.5 Å beyond any strain, so it may no longer have the structure that is named."]}, "run_times": ["structure search with the learned potential PET-MAD and D3 (219 atoms): 681 s on 16 vCPUs (AMD EPYC).", "r²SCAN+rVV10 potentials and edges of a bulk crystal in our DFT code, 2 runs (4 to 6 atoms): 4 to 6 s each on 16 vCPUs (AMD EPYC).", "HSE06 band edges of a bulk crystal in our DFT code, 2 runs (4 to 6 atoms): 7 to 26 s each on 16 vCPUs (AMD EPYC, Intel Xeon).", "r²SCAN+rVV10 relaxation of a slab in our DFT code, 3 runs (72 to 219 atoms): 74 to 1,191 s each on 16 vCPUs (AMD EPYC).", "r²SCAN+rVV10 single point of a slab in our DFT code, 3 runs (72 to 219 atoms): 77 to 489 s each on 16 vCPUs (AMD EPYC)."]}